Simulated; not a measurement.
{"property": "energy of a planar fault", "host": "CdSe", "host_structure": "wurtzite", "fault": "inversion domain boundary of Holt's type on (1 0 -1 0)", "series": ["The inversion domain boundary of Holt's type on (1 0 -1 0) in wurtzite crystals", "Planar faults in wurtzite CdSe"], "definition": "The energy is the excess over the perfect crystal, for each unit of the fault's area. The two elements change places across the boundary, so that as built like atoms bond, as many of each.", "method": "r²SCAN, with plane waves and PAW, in a periodic cell with no vacuum. The learned potential PET-MAD relaxed 4 shaken starts. None of those settled as this fault. r²SCAN relaxed the ideal structure, with the atoms and the cell's third vector free. No atom was added or removed.", "known_errors": "Boundaries of this sort haven't been checked against measurements. Cells half as long again moved 14 faults' energies by 1.2 mJ/m² (0.5%) on average, and at most by 9 (2.5%). A search with about three times the starts changed none of 19 boundaries drawn at random.", "fault_energy_mJ_per_m2": null, "no_result": "It isn't stable in r²SCAN in this cell: it slid to another structure, or to the perfect crystal.", "starts_on_the_coarser_mesh_r2SCAN": [{"start": "the ideal structure", "atoms": 64, "energy_mJ_per_m2": 702, "sideways_move_from_the_ideal_ang": 2.31, "ended": "as another structure"}], "perfect_crystal_r2SCAN": {"space_group": "P6_3mc (186)", "unstrained_cell_to_which_the_indices_refer": {"a_ang": 4.34, "b_ang": 4.34, "c_ang": 7.078, "alpha": 90.0, "beta": 90.0, "gamma": 120.0}, "bulk_modulus_at_fixed_shape_and_sites_GPa": 51, "unstrained_gap_eV": 1.11, "atoms": [{"element": "Cd", "neighbours_ang": "3 Se at 2.655, 1 Se at 2.661", "bader_charge_e": 0.83}, {"element": "Se", "neighbours_ang": "3 Cd at 2.655, 1 Cd at 2.661", "bader_charge_e": -0.83}]}, "run_times": ["r²SCAN relaxation of the perfect crystal, in the DFT code (4 atoms): 20 s on 8 vCPUs (AMD EPYC).", "a search of a boundary's structures on the learned potential PET-MAD (64 atoms): 63 s on 16 vCPUs (AMD EPYC).", "r²SCAN relaxation of a fault, with single points of it and of the perfect crystal, in the DFT code (64 atoms): 1,035 s on 16 vCPUs (Intel Xeon)."]}